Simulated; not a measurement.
{"formula": "Sc4MnGe8", "space_group": "Pmm2", "property": "magnetic ground state among collinear orders", "method": {"name": "r²SCAN", "program": "dft", "known_error": "On metals of V to Ni other than oxides and halides in our tests, it told rightly whether a magnet has a net moment or is an antiferromagnet in 82 of 96, made strong magnets' net moments 14% too large on average, and gave moments to 13 of 22 that have no magnetic order. Its competing phases and elements may have used any of our builds. Put on one zero, their energies agreed within 0.13 meV per atom in nine of ten, but about one magnetic run in fifty ended in another state."}, "notes": ["The moments are spins alone, and a site's is that within a sphere whose radius is about 0.4 of its atom's shortest bond.", "A label such as Sc2 counts that element's sites, in the structure's order.", "Plain r²SCAN's moments in the antiferromagnetic metals that we tested were about right where the measured ones are large, but 1 to 2 μB too high where those are about 2 μB or less. Plain r²SCAN also gives moments, small or large, to many metals that have no magnetic order."], "caution": "Some of these results are doubtful; see the notes after them.", "structure": {"cell": {"a": 7.799, "b": 3.813, "c": 15.899}, "sites": [["Sc", "1a", 0, 0, 0.9741], ["Sc", "1b", 0, 0.5, 0.7823], ["Sc", "1c", 0.5, 0, 0], ["Sc", "1d", 0.5, 0.5, 0.7814], ["Sc", "2e", 0.249, 0, 0.5043], ["Sc", "2f", 0.254, 0.5, 0.3057], ["Mn", "2f", 0.218, 0.5, 0.0761], ["Ge", "1a", 0, 0, 0.3566], ["Ge", "1a", 0, 0, 0.641], ["Ge", "1b", 0, 0.5, 0.1842], ["Ge", "1b", 0, 0.5, 0.4614], ["Ge", "1c", 0.5, 0, 0.3571], ["Ge", "1c", 0.5, 0, 0.639], ["Ge", "1d", 0.5, 0.5, 0.1569], ["Ge", "1d", 0.5, 0.5, 0.4622], ["Ge", "2e", 0.252, 0, 0.8224], ["Ge", "2e", 0.2565, 0, 0.1728], ["Ge", "2f", 0.2502, 0.5, 0.646], ["Ge", "2f", 0.2586, 0.5, 0.9267]], "relaxed_in": "r²SCAN", "starting_structure": "a guess, made by putting other elements into a known structure and scaling its cell"}, "values": {"magnetic_order": "antiferromagnetic", "kind_of_order_is_decided_in_this_method": true, "net_moment_μB_per_formula_unit": 0.0, "site_moments_μB": {"Sc2": [0.03, -0.03], "Sc1": [0.07, -0.07], "Mn": [3.23, -3.23], "Ge3": [0.04, -0.04]}, "list_of_orders": [{"order": "parallel spins", "energy_meV_per_magnetic_atom": 0}, {"order": "spins opposed in none of the Mn–Mn pairs at 3.82 Å, none at 3.90 Å and all at 15.86 Å", "energy_meV_per_magnetic_atom": 8.3}, {"order": "the ground state's order (spins opposed in none of the Mn–Mn pairs at 3.82 Å, half at 3.90 Å and none at 15.86 Å)", "energy_meV_per_magnetic_atom": 25}, {"order": "spins opposed in none of the Mn–Mn pairs at 3.82 Å, all at 3.90 Å and none at 15.86 Å", "energy_meV_per_magnetic_atom": 52}, {"order": "spins opposed in all of the Mn–Mn pairs at 3.82 Å, none at 3.90 Å and none at 15.86 Å", "energy_meV_per_magnetic_atom": 78}]}, "ground_state": {"method": "r²SCAN", "program": "dft", "energy_above_hull_meV_per_atom": 88}, "notes_on_the_results": {"notes": ["By their coarse meshes of k-points, the list's energies can be several meV off.", "The crystal's relaxation began in space group Pmm2 with 13 atoms in the primitive cell, and didn't keep that symmetry.", "Spins are parallel out to 3.81 Å, and opposed in all of the Mn–Mn pairs at 4.40 Å and in none at 5.11 Å. The spins form (100) layers 3.4 to 4.4 Å apart, two up and two down.", "This is the lowest state found from nine collinear starts. The list's distances and energies, per Mn, are from rougher runs with fewer k-points, on the structure relaxed from parallel spins. With the two compared states relaxed and with the full k-points, this state lies 29 meV per Mn below parallel spins. The list leaves out further states, from +55 up.", "This order ends lower than in the list, after a relaxation that shifts atoms by up to 0.25 Å."]}}